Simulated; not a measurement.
{"formula": "FrPb2F5", "space_group": "I4/mmm", "property": "orbital make-up of the electronic states", "method": {"name": "r²SCAN+rVV10, with Löwdin's projections of the states", "program": "our DFT code", "known_error": "In our tests on 61 crystals, our DFT code and VASP agreed within 0.05 eV on a centre and 1 point on a share nine times in ten, but another choice of orbitals often changes a share by 10 to 60% of itself, and typically moves a centre by 0.1 eV, or by 0.3 for an early metal's d and 0.7 for a metal's p."}, "notes": ["Our DFT code projects the states on free atoms' orbitals, made orthogonal by Löwdin's method, and our own script averages over energy, so counts and shares are approximate.", "A shell's centre is the mean energy of the middle 80% of its filled states, over all its element's atoms, and its marks are the means around their 10% and 90% points. Its count includes its share of the bonds, so a formally empty shell has one too.", "What a shell has below the lowest energy that is counted, as in the 2s bands of N, O and F, is left out, so its count can be short.", "Energies are from the valence-band top, and states are counted down to −12 eV, or −17 for Pb 6s. A shell may have gaps between its marks, so its centre is a mean and needn't be a level. Weight in a distant band can pull a mark far out, and the centre too.", "The shares of the highest filled and the lowest empty state are means over any states that are degenerate with them. Those within 0.3 eV can differ, since a flatter band nearby can outweigh that state.", "The rest of the states lies in shells that aren't named, such as most elements' outer s, or in no orbital, as between the atoms. Most metals' empty p shells aren't projected on, so their neighbours' counts and shares take in part of that weight.", "These states are calculated without spin–orbit coupling, which would split Pb 6p.", "The remaining notes are on the crystal's structure and ground state.", "Nearly all the compounds of Fr from which the hull is built are copies of like elements' compounds, so a missing competing phase is likelier than usual.", "Without spin–orbit coupling, the gap in r²SCAN+rVV10 of a halide of Tl or Pb is typically about 10% too narrow.", "With spin–orbit coupling a gap in r²SCAN+rVV10 is usually too narrow, so it needn't be nearer the real one than the gap without."], "structure": {"cell": {"a": 4.732, "c": 13.626}, "sites": [["Fr", "2a", 0, 0, 0], ["Pb", "4e", 0, 0, 0.3286], ["F", "2b", 0, 0, 0.5], ["F", "8g", 0, 0.5, 0.1432]], "relaxed_in": "r²SCAN+rVV10", "starting_structure": "a guess, made by putting other elements into another crystal's structure, with its cell estimated from like compounds, by learned potentials and a fit to DFT's volumes"}, "values": {"filled_shells": {"Pb 6s": {"electrons_per_atom": 1.8, "centre_eV": -4.97, "lower_mark_eV": -7.4, "upper_mark_eV": -0.6}, "Pb 6p": {"electrons_per_atom": 0.8, "centre_eV": -3.48, "lower_mark_eV": -5.3, "upper_mark_eV": -1.1}, "F 2p": {"electrons_per_atom": 5.7, "centre_eV": -2.69, "lower_mark_eV": -4.6, "upper_mark_eV": -1.5}}, "shares_within_0.3_eV_of_the_valence_band_top_percent": {"F 2p": 56, "Pb 6s": 33, "Pb 6p": 10, "the rest": 1}, "shares_within_0.3_eV_of_the_conduction_band_bottom_percent": {"Pb 6p": 80, "F 2p": 7, "Pb 6s": 1, "the rest": 13}, "shares_of_the_highest_filled_state_percent": {"F 2p": 54, "Pb 6s": 33, "Pb 6p": 12, "the rest": 1}, "shares_of_the_lowest_empty_state_percent": {"Pb 6p": 85, "F 2p": 4, "the rest": 11}}, "ground_state": {"method": "r²SCAN+rVV10", "program": "our DFT code", "energy_above_hull_meV_per_atom": 25, "magnetic_order": "none"}, "run_times": {"this_property": ["Our DFT code, r²SCAN+rVV10 single point with density of states (8 atoms, 6×6×6 k-mesh, 13×13×13 k-mesh for the density of states): 24 s on 16 vCPUs (Intel Xeon)."]}}